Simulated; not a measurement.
{"property": "nucleation of a metal on a surface: a small cluster, flat against heaped", "metal": "W", "atoms": 3, "substrate": "bare WC(0001), ending in W", "series": ["W clusters on bare WC(0001), ending in W, by the number of atoms", "Clusters of 3 atoms on bare WC(0001), ending in W, by the metal", "Clusters of 3 W atoms, by the substrate"], "slab": "The slab was cut from the bulk crystal, with 7 atomic layers, and W outermost on both sides. The lowest 3 are held at the bulk's places. Its cell has 84 atoms.", "method": "Plane-wave PAW DFT, with a dipole correction, a 3×3 k-mesh and 0.15 eV of Gaussian smearing, from which the energies are extrapolated to none. r²SCAN+rVV10 (cutoff 450 eV) chose the structures. RPBE (420 eV) and PBEsol (420 eV) relaxed those again wherever they give a value, with no wider search. All are on r²SCAN+rVV10's lattice. In the DFT code each final energy had a search for lower electronic states with collinear spins, which doesn't try every magnetic order. There is no spin–orbit, zero-point or thermal term, and no vibrations were calculated. The free atom is in each method's lowest state, which needn't be the real atom's.", "search": "The learned potentials PET-MAD-S v1.6.0 and PET-OMat-S v1.0.0 (with D3) and a third one relaxed 370 random, grown and altered starts, and any that split or came within 4.3 Å of its periodic image was dropped. r²SCAN+rVV10 at 450 eV on a 2×2 k-mesh shifted off Γ began to relax 10 of their low structures, and went on with 5, of which 3 had the full settings. A potential also chose some of the relaxations' steps, but every structure here ends on DFT's own forces (at most 0.06 eV/Å, or 0.08 in the other relaxed methods).", "definitions": "A cluster is heaped if an atom sits on top of others, or stands over 1.2 Å above one and clearly further from the slab, so an upright one counts. Any other is called flat, and can be tilted, puckered or even three-dimensional. Either may be a saddle. One under which a bond of the slab has parted counts apart, as reacted. Reactions, alloying and defects weren't searched for. But for their difference, the energies are of the lower of flat and heaped, and a positive binding is a gain.", "known_errors": "This method missed our own marks against measurements. In r²SCAN+rVV10, dimers' binding on metals had a median error of 47% (0.09 eV; always guessing the measured median gives 34%), too strong in 6 of 14, with the right sign in 10 of 11 changes over 0.1 eV. Lone atoms' binding, nearly all on metals, had a median error of 26% (0.53 eV; always guessing the measured median gives 15%), too strong in 21 of 26, with the right sign in 48 of 62 changes over 0.1 eV. Whether the flat cluster of six is the lower gave the observed wetting in 50 of 59 pairs, and wrongly said 'wets' in 9 and 'does not wet' in 0, while guessing that metals alone are wetted gets 50. No nitride, silica or passivated face was among these. A search of twice the effort from another seed, on 25 random pairs of this sort, ended over 0.1 eV lower for 8 of 129 structures and as much higher for 1 (by at most 1.2 eV, or 11% of that one's binding against free atoms). It found 6 forms that the first hadn't, and missed 3. With a denser mesh (and a metal one layer thicker) or a wider sheet, the binding per atom of 12 clusters of four against free atoms moved by at most 0.09 eV (2%). Heaped less flat moved by at most 0.11 eV (10% of its mean size), but for one case whose new search missed the lowest heap, by 2.0 eV.", "energies_eV": {"heaped less flat, for the whole cluster (positive if flat is lower)": {"r²SCAN+rVV10": 3.52, "RPBE": 2.94, "PBEsol": 3.42}, "binding per atom, against lone adatoms": {"r²SCAN+rVV10": 0.38, "RPBE": 0.35, "PBEsol": 0.44}, "binding of the last atom, against a lone adatom": {"r²SCAN+rVV10": 0.76, "RPBE": 0.65, "PBEsol": 0.83}, "energy per atom over the bulk metal": {"r²SCAN+rVV10": 1.84, "RPBE": 1.65, "PBEsol": 1.77}, "binding per atom, against free atoms": {"r²SCAN+rVV10": 6.51, "RPBE": 6.0, "PBEsol": 7.37}}, "agreement_on_the_sign": {"heaped less flat, for the whole cluster (positive if flat is lower)": "all 3 methods agree", "binding per atom, against lone adatoms": "all 3 methods agree"}, "structures_in_r²SCAN+rVV10": {"surface_cell_ang": [[10.07, 0.0], [-5.04, 8.72]], "flat": {"shape": "planar", "raised_atoms": 0, "distances_between_neighbours_ang": [2.43, 2.48, 2.98], "each_atom's_nearest_in_the_slab_ang": ["W 2.48, W 2.66", "W 2.59, W 2.61, W 2.64", "W 2.46, W 2.64"], "heights_over_the_clean_slab's_highest_atom_but_H_ang": [2.1, 2.05, 2.1], "largest_move_of_a_slab_atom_but_H_ang": 0.12, "bader_charge_e": -0.4, "atoms'_Hirshfeld_moments_muB": [0.0, 0.0, 0.0], "moment_of_the_cell_muB": 0.0, "work_function_eV": 3.75, "binding_within_the_cluster_lifted_off_and_frozen_eV": 6.6, "binding_of_that_frozen_cluster_to_the_slab_eV": 12.94, "distance_to_its_periodic_image_ang": 7.3, "atoms_from_its_middle_ang": ["W -1.29 0.21 0.01", "W 0.37 -1.57 -0.03", "W 0.92 1.36 0.02"], "nearest_slab_atoms_ang": ["W 1.17 -0.01 -2.01", "W -1.32 1.60 -2.05", "W 1.21 -2.91 -2.09", "W -1.34 -1.51 -2.01", "W 1.16 2.96 -2.07", "W -3.84 0.06 -2.06"]}, "heaped": {"shape": "planar", "raised_atoms": 1, "distances_between_neighbours_ang": [2.29, 2.3, 2.49], "each_atom's_nearest_in_the_slab_ang": ["W 2.55, W 2.87, W 2.91", "W 4.24", "W 2.58, W 2.81, W 2.85"], "heights_over_the_clean_slab's_highest_atom_but_H_ang": [2.19, 4.08, 2.14], "largest_move_of_a_slab_atom_but_H_ang": 0.07, "bader_charge_e": -0.15, "atoms'_Hirshfeld_moments_muB": [-0.3, 0.5, 0.0], "moment_of_the_cell_muB": 0.0, "work_function_eV": 3.99, "binding_within_the_cluster_lifted_off_and_frozen_eV": 7.83, "binding_of_that_frozen_cluster_to_the_slab_eV": 8.19, "distance_to_its_periodic_image_ang": 7.6, "atoms_from_its_middle_ang": ["W 0.65 1.08 -0.62", "W -0.07 0.01 1.28", "W -0.58 -1.09 -0.66"], "nearest_slab_atoms_ang": ["W 1.32 2.11 -2.86", "W -1.24 -2.31 -2.83", "W -1.23 0.69 -2.74", "W 1.34 -0.80 -2.74"]}}, "lone_adatom": {"binding_against_the_free_atom_eV": {"r²SCAN+rVV10": 6.13, "RPBE": 5.65, "PBEsol": 6.94}, "in_r²SCAN+rVV10": {"each_atom's_nearest_in_the_slab_ang": ["W 2.52, W 2.52, W 2.52"], "heights_over_the_clean_slab's_highest_atom_but_H_ang": [1.89], "largest_move_of_a_slab_atom_but_H_ang": 0.04, "bader_charge_e": -0.18, "atoms'_Hirshfeld_moments_muB": [0.0], "moment_of_the_cell_muB": 0.0, "work_function_eV": 4.26}}, "free_atom's_unpaired_electrons": {"r²SCAN+rVV10": 6.0, "RPBE": 6.0, "PBEsol": 6.0}, "bulk_metal_cohesive_energy_eV": {"r²SCAN+rVV10": 8.35, "RPBE": 7.65, "PBEsol": 9.14}, "clean_slab_in_r²SCAN+rVV10": {"work_function_eV": 5.18}, "other_runs": "Those of the lone adatom, the clean slab and the other references are in this pair's record of two atoms, and each smaller cluster's in its own.", "run_times": ["relaxations with a learned potential, and not DFT, 3 runs (87 atoms): 1 to 19 s each on one shared H100.", "search for a cluster's structures on the learned potential PET-MAD-S v1.6.0 (87 atoms): 324 s on 8 vCPUs (AMD EPYC).", "search for a cluster's structures on the learned potential PET-OMat-S v1.0.0 (87 atoms): 261 s on 8 vCPUs (AMD EPYC).", "r²SCAN+rVV10 points of a first look at a cluster, in the DFT code, 4 runs (87 atoms): 374 to 1,041 s each on 8 vCPUs (AMD EPYC, Intel Xeon).", "r²SCAN+rVV10 points of a first look at a cluster (first steps chosen on PET-MAD-S v1.6.0, corrected to them), in the DFT code, 2 runs (87 atoms): 145 to 246 s each on 8 vCPUs (AMD EPYC).", "r²SCAN+rVV10 points of a first look at a cluster (first steps chosen on PET-OMat-S v1.0.0, corrected to them), in the DFT code, 4 runs (87 atoms): 276 to 765 s each on 8 vCPUs (AMD EPYC, AMD EPYC 9755, Intel Xeon).", "r²SCAN+rVV10 points that relax a cluster, with the search for lower states (first steps chosen on PET-OMat-S v1.0.0, corrected to them), in the DFT code (87 atoms): 806 s on 16 vCPUs (AMD EPYC).", "r²SCAN+rVV10 points that relax a cluster, with the search for lower states, in the DFT code, 2 runs (87 atoms): 768 to 973 s each on 16 vCPUs (AMD EPYC, AMD EPYC 9755).", "RPBE points that relax a cluster, with the search for lower states (first steps chosen on PET-OMat-S v1.0.0, corrected to them), in the DFT code (87 atoms): 358 s on 16 vCPUs (AMD EPYC 9755).", "PBEsol points that relax a cluster, with the search for lower states (first steps chosen on PET-OMat-S v1.0.0, corrected to them), in the DFT code (87 atoms): 451 s on 16 vCPUs (Intel Xeon).", "r²SCAN+rVV10 single points of a cluster lifted off its slab, with the search for lower states, in the DFT code, 2 runs (3 atoms): 350 to 718 s each on 8 vCPUs (Intel Xeon).", "RPBE points that relax a cluster, with the search for lower states, in the DFT code (87 atoms): 552 s on 16 vCPUs (Intel Xeon 6975P-C).", "PBEsol points that relax a cluster, with the search for lower states, in the DFT code (87 atoms): 825 s on 16 vCPUs (Intel Xeon)."]}